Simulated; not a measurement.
{"material": "F-43m AlP(111)A on R-3m Ca₂AsI(0001)", "family": "junctions of semiconductors and insulators", "design": {"substrate": "Ca2AsI", "film": "AlP", "fit": 1}, "method": "One abrupt interface between two stoichiometric slabs in vacuum, at 0 K, with the film strained to the substrate. Indices are on the axes of each space group's standard setting. Each crystal was relaxed beforehand in r²SCAN+rVV10 in VASP. The learned potential PET-MAD ranked its faces and endings, and with D3 chose the arrangement, and but for magnetic metals and some other magnets set the film's thinning and inner displacements and each slab's far face, which DFT holds as they are. r²SCAN+rVV10 in our DFT code (PAW, 480 eV, dipole correction) relaxed up to 6 Å on each side of the interface, and the same atoms of each slab alone, for up to three pairs of endings. The values are those of the pair with the highest work of separation less the cost of its two cuts, which is the potential's less what the bare slabs gain in DFT. Band edges are those of the unstrained bulk crystals in HSE06, plus any spin–orbit shift from r²SCAN in VASP, lined up by the atoms' potentials in each slab's middle, and followed to the interface along any field there.", "check_against_measurements": {"summary": "The valence offsets were compared with published measurements on 103 pairs, whatever face was measured, and the conduction offsets on 40, many of them derived from measured gaps. They were 0.91 and 0.93 eV off (root mean square). Half of the valence offsets were within 0.38 eV, but 19 missed by over 1 eV, and the worst by 3.9 eV. Sorted afterwards, those with a face that is said to be made neutral by a partly filled plane, or with a warning of a field, did no better than predicting no change, and those with a gap of over 6 eV were about 1.2 eV off. The work and the dipole are unchecked. About a fifth of the library was added after this comparison: most of its magnets, ordered alloys and semimetals, every crystal of over 24 atoms, and those with Pr, Nd or a noble gas.", "properties": {"valence offset": {"bar": "missed, with a mean error in a change of 0.92 eV, against a bar of 0.35 and 1.76 for predicting no change", "least_change_taken_as_resolved": "0.95 eV"}, "conduction offset": {"bar": "missed, with a mean error in a change of 0.70 eV, against a bar of 0.35 and 1.42 for predicting no change", "least_change_taken_as_resolved": "0.95 eV"}}}, "known_limit": "Our DFT code often warns that a k-mesh, which is shifted off Γ, lacks the crystal's symmetry. For 107 bulk crystals with that warning, the HSE06 gaps were within 0.1 eV of VASP's. Its effect on the slabs is untested.", "warnings": ["Nothing tests how far the two crystals would react in time, or whether this interface could be grown. Other faces, endings or oxygen contents can give very different values."], "caution": "Some of these results are doubtful; see the notes after them.", "substrate": {"formula": "Ca2AsI", "space_group": "R-3m", "lattice_lengths_A": [4.372, 4.372, 22.211], "face": "(0001)", "cells_in_the_ending": 2, "outer_planes_before_relaxing": "I, Ca₂ at 2.3 Å", "on_the_relaxed_bare_face": "each element's outermost atom lies at a depth of 0.0 Å for I, 2.0 Å for Ca and 3.4 Å for As", "hse06_gap_eV": 2.1, "r2scan_rvv10_gap_without_spin_orbit_coupling_eV": 1.8, "spin_orbit_coupling_included": true, "bare_ionisation_energy_eV": 5.05, "bare_electron_affinity_eV": 2.94}, "film": {"formula": "AlP", "space_group": "F-43m", "lattice_lengths_A": [5.464, 5.464, 5.464], "face": "(111)A", "cells_in_the_ending": 4, "outer_planes_before_relaxing": "P, Al₄ at 2.4 Å", "on_the_relaxed_bare_face": "each element's outermost atom lies at a depth of 0.0 Å for P and 1.5 Å for Al", "note": "The lattice lengths are the unstrained crystal's, and the bare levels the strained film's.", "hse06_gap_eV": 2.27, "r2scan_rvv10_gap_without_spin_orbit_coupling_eV": 1.86, "spin_orbit_coupling_included": false, "bare_ionisation_energy_eV": 6.4, "bare_electron_affinity_eV": 4.14}, "fit": "8 cells of AlP(111)A on 6 of Ca₂AsI(0001), with [10-1] along [1-100], in 99.3 Å² and 184 atoms; the film is strained by −2.0% and −2.0% in the plane and +1.0% along its normal", "values": {"valence_offset_eV": -1.04, "conduction_offset_eV": -0.88, "work_of_separation_J_per_m2": 0.7, "shortest_distance_across_A": 2.69, "interface_dipole_eV": 0.31, "alignment": "staggered (type II), with the lower conduction edge in AlP and the higher valence edge in Ca₂AsI"}, "standard_errors": {}, "definitions": {"valence_offset_eV": "The film's valence edge less the substrate's.", "conduction_offset_eV": "The film's conduction edge less the substrate's.", "work_of_separation_J_per_m2": "The energy to part the interface into two relaxed slabs, with the film still strained.", "shortest_distance_across_A": "The shortest distance between an atom of the substrate and one of the film.", "interface_dipole_eV": "How far joining raises the film's levels against the substrate's, from where a common vacuum level puts them."}, "search": ["the learned potential PET-MAD, with D3's dispersion, relaxed 32 placings of 2 pairs of endings, and has a work of separation of 0.72 J/m² for this one", "Ca₂AsI(0001) is made neutral by a partly filled outer plane, and ends, before relaxing and in 2 cells of its face, in I, Ca₂ at 2.3 Å", "AlP(111)A is made neutral by a partly filled outer plane, and ends, before relaxing and in 4 cells of its face, in P, Al₄ at 2.4 Å"], "other_endings": ["in the same DFT with AlP ending in Al₃, P₄ at 0.8 Å, which ranks 0.44 J/m² behind: valence offset +0.18 eV, conduction offset +0.34 eV, dipole +0.34 eV and work of separation 0.17 J/m², with a bare ionisation energy of 5.21 eV for AlP and Al–I nearest across (its joined cell's furthest atom, of Al, moved 0.73 Å; less sure, for states deep in a bare slab's gap)"], "bonding": "shortest distance across 2.69 Å (Al–I, the film's atom first); contacts within 1.17 times their covalent radii and 0.7 Å of both atoms' shortest: Al–I 3.0 per nm² at 2.69–2.70 Å, P–Ca 4.0 per nm² at 3.05–3.27 Å", "structure": {"cell_A": [[-6.558, -3.786, 0.0], [6.558, -11.359, 0.0], [0.0, 0.0, 57.6]], "symbols": "I Ca Ca As As Ca Ca I I Ca Ca As As Ca Ca I I Ca Ca As As Ca Ca I I Ca Ca As As Ca Ca I I Ca Ca As As Ca Ca I I Ca Ca As As Ca Ca I I Ca Ca As As Ca Ca I I Ca Ca As As Ca Ca I I Ca Ca As As Ca Ca I P P P Al Al Al Al P P P P Al Al Al Al P P P P Al Al Al Al P P P P Al Al Al Al P P P P Al Al Al Al P P P P Al Al Al Al P P P P Al Al Al Al P P P P Al Al Al Al P P P P Al Al Al Al P P P P Al Al Al Al P P P P Al Al Al Al P P P P Al Al Al Al P P P P Al Al Al Al P P P P Al Al Al Al P", "substrate_atoms": 72, "positions_from_the_learned_potential_A": [[2.06, -6.39, 6.69], [0.12, -7.51, 8.9], [4.22, -7.66, 8.71], [2.18, -8.84, 10.39], [-2.19, -8.84, 10.13], [-0.06, -10.13, 11.65], [2.24, -6.28, 11.73], [4.37, -7.57, 13.94], [-0.0, -7.57, 13.94], [2.19, -8.83, 16.2], [-2.19, -8.83, 16.2], [2.19, -6.31, 17.65], [-2.19, -6.31, 17.65], [0.0, -7.57, 19.09], [-2.19, -11.36, 19.09], [-2.19, -8.83, 21.35], [2.19, -8.83, 21.35], [2.21, -6.31, 23.6], [-0.0, -10.1, 23.56], [-2.11, -11.29, 25.09], [-0.03, -7.62, 24.94], [2.22, -8.8, 26.36], [-2.25, -8.67, 26.56], [1.93, -6.39, 28.37], [-0.13, -2.6, 6.69], [-2.07, -3.73, 8.9], [2.04, -3.88, 8.71], [-0.0, -5.06, 10.39], [-4.37, -5.05, 10.13], [-2.24, -6.35, 11.65], [0.05, -2.5, 11.73], [2.19, -3.79, 13.94], [-2.19, -3.79, 13.94], [-0.0, -5.05, 16.2], [-4.37, -5.05, 16.2], [-0.0, -2.52, 17.65], [-4.37, -2.52, 17.65], [-2.19, -3.79, 19.09], [-4.37, -7.57, 19.09], [-4.37, -5.05, 21.35], [-0.0, -5.05, 21.35], [-0.05, -2.5, 23.7], [-2.25, -6.3, 23.59], [2.12, -3.83, 25.0], [-2.26, -3.75, 25.12], [-0.2, -5.22, 26.51], [-4.26, -5.24, 26.65], [0.01, -2.75, 28.43], [4.24, -10.17, 6.69], [2.3, -11.3, 8.9], [-0.15, -0.09, 8.71], [-2.19, -1.27, 10.39], [-0.0, -12.62, 10.13], [-4.43, -2.56, 11.65], [4.42, -10.07, 11.73], [-0.0, -0.0, 13.94], [2.19, -11.36, 13.94], [4.37, -12.62, 16.2], [-0.0, -12.62, 16.2], [4.37, -10.1, 17.65], [-0.0, -10.1, 17.65], [2.19, -11.36, 19.09], [0.0, -15.14, 19.09], [-0.0, -12.62, 21.35], [-2.19, -1.26, 21.35], [4.5, -10.06, 23.67], [-4.4, -2.56, 23.66], [-6.53, -3.8, 25.23], [2.25, -11.31, 24.94], [4.25, -12.55, 26.64], [0.21, -12.55, 26.54], [4.53, -9.48, 28.57], [-0.13, -4.8, 50.91], [-3.33, -2.95, 50.91], [-3.33, -6.64, 50.9], [3.86, -12.37, 49.87], [1.23, -3.28, 49.87], [1.23, -13.89, 49.87], [-2.26, -4.8, 49.9], [-2.26, -4.8, 47.53], [1.0, -14.28, 47.55], [1.0, -2.89, 47.55], [4.32, -12.37, 47.55], [2.11, -4.8, 46.73], [-1.18, -2.92, 46.73], [-1.18, -6.68, 46.73], [-4.43, -4.8, 46.73], [-4.45, -4.81, 44.36], [-1.17, -6.7, 44.36], [-1.17, -2.91, 44.36], [2.11, -4.81, 44.36], [-0.07, -4.81, 43.54], [-3.35, -2.91, 43.54], [-3.35, -6.7, 43.54], [-0.07, -1.02, 43.54], [-0.07, -1.02, 41.17], [-3.35, -6.7, 41.17], [-3.35, -2.91, 41.17], [-0.07, -4.81, 41.17], [-2.26, -4.81, 40.35], [1.02, -14.27, 40.35], [1.02, -2.91, 40.35], [4.3, -12.38, 40.35], [4.3, -12.38, 37.99], [1.02, -2.91, 37.99], [1.02, -14.27, 37.99], [-2.26, -4.81, 37.99], [-4.45, -4.81, 37.16], [-1.17, -6.7, 37.16], [-1.17, -2.91, 37.16], [2.11, -4.81, 37.16], [2.08, -4.85, 34.82], [-1.13, -2.89, 34.77], [-1.19, -6.74, 34.77], [-4.52, -4.8, 34.8], [-0.13, -0.95, 33.85], [-3.42, -6.71, 34.1], [-3.3, -3.0, 33.95], [-0.11, -4.83, 33.99], [-0.14, -4.89, 31.6], [-3.24, -3.13, 31.58], [-3.54, -6.73, 31.78], [-0.22, -0.82, 31.39], [-2.19, -8.14, 30.51], [0.82, -2.86, 31.01], [1.19, -14.03, 30.74], [-2.29, -5.16, 30.6], [-2.16, -6.53, 28.64], [-0.13, -12.37, 50.91], [3.23, -6.74, 50.91], [3.22, -10.43, 50.9], [-2.7, -8.58, 49.87], [1.23, -10.85, 49.87], [1.23, -6.32, 49.87], [4.29, -8.58, 49.9], [4.29, -8.59, 47.53], [1.0, -6.71, 47.55], [1.0, -10.46, 47.55], [-2.24, -8.58, 47.55], [2.11, -12.37, 46.73], [-1.18, -10.49, 46.73], [5.38, -10.46, 46.73], [2.13, -8.59, 46.73], [2.11, -8.59, 44.36], [5.39, -10.48, 44.36], [-1.17, -10.48, 44.36], [2.11, -12.38, 44.36], [-0.07, -12.38, 43.54], [3.2, -6.7, 43.54], [3.2, -10.49, 43.54], [-0.07, -8.59, 43.54], [-0.07, -8.59, 41.17], [3.2, -10.48, 41.17], [3.2, -6.7, 41.17], [-0.07, -12.38, 41.17], [4.3, -8.59, 40.35], [1.02, -6.7, 40.35], [1.02, -10.49, 40.35], [-2.26, -8.59, 40.35], [-2.26, -8.59, 37.99], [1.02, -10.48, 37.99], [1.02, -6.7, 37.99], [4.3, -8.59, 37.99], [2.11, -8.59, 37.16], [5.39, -10.49, 37.16], [-1.17, -10.49, 37.16], [2.11, -12.38, 37.16], [2.15, -12.45, 34.82], [-1.13, -10.43, 34.81], [5.37, -10.49, 34.84], [2.1, -8.52, 34.77], [-0.06, -8.59, 33.83], [3.16, -10.48, 34.15], [3.28, -6.65, 33.94], [-0.07, -12.38, 34.14], [-0.07, -12.39, 31.83], [3.43, -6.52, 31.54], [3.15, -10.47, 31.84], [0.01, -8.64, 31.33], [3.94, -12.39, 30.75], [1.14, -10.76, 30.72], [1.21, -6.68, 30.95], [4.31, -8.63, 31.11], [2.05, -12.4, 29.06]], "relaxed_positions_A": [[2.06, -6.39, 6.69], [0.12, -7.51, 8.9], [4.22, -7.66, 8.71], [2.18, -8.84, 10.39], [-2.19, -8.84, 10.13], [-0.06, -10.13, 11.65], [2.24, -6.28, 11.73], [4.37, -7.57, 13.94], [0.0, -7.57, 13.94], [2.19, -8.83, 16.2], [-2.19, -8.83, 16.2], [2.19, -6.31, 17.65], [-2.19, -6.31, 17.65], [0.0, -7.57, 19.09], [-2.19, -11.36, 19.09], [-2.19, -8.83, 21.35], [2.19, -8.83, 21.35], [2.21, -6.31, 23.56], [-0.0, -10.1, 23.54], [-2.12, -11.29, 25.07], [-0.02, -7.61, 24.92], [2.22, -8.8, 26.32], [-2.24, -8.66, 26.47], [1.94, -6.4, 28.37], [-0.13, -2.6, 6.69], [-2.07, -3.73, 8.9], [2.04, -3.88, 8.71], [-0.0, -5.06, 10.39], [-4.37, -5.05, 10.13], [-2.24, -6.35, 11.65], [0.05, -2.5, 11.73], [2.19, -3.79, 13.94], [-2.19, -3.79, 13.94], [0.0, -5.05, 16.2], [-4.37, -5.05, 16.2], [0.0, -2.52, 17.65], [-4.37, -2.52, 17.65], [-2.19, -3.79, 19.09], [-4.37, -7.57, 19.09], [-4.37, -5.05, 21.35], [0.0, -5.05, 21.35], [-0.05, -2.49, 23.68], [-2.24, -6.3, 23.56], [2.12, -3.82, 24.98], [-2.25, -3.77, 25.1], [-0.18, -5.2, 26.47], [-4.27, -5.23, 26.59], [0.0, -2.73, 28.42], [4.24, -10.17, 6.69], [2.3, -11.3, 8.9], [-0.15, -0.09, 8.71], [-2.19, -1.27, 10.39], [-0.0, -12.62, 10.13], [-4.43, -2.56, 11.65], [4.42, -10.07, 11.73], [0.0, 0.0, 13.94], [2.19, -11.36, 13.94], [4.37, -12.62, 16.2], [0.0, -12.62, 16.2], [4.37, -10.1, 17.65], [0.0, -10.1, 17.65], [2.19, -11.36, 19.09], [0.0, -15.14, 19.09], [0.0, -12.62, 21.35], [-2.19, -1.26, 21.35], [4.49, -10.06, 23.64], [-4.4, -2.56, 23.63], [-6.53, -3.79, 25.21], [2.24, -11.31, 24.93], [4.25, -12.56, 26.58], [0.2, -12.55, 26.5], [4.53, -9.5, 28.56], [-0.13, -4.81, 50.94], [-3.33, -2.96, 50.94], [-3.33, -6.65, 50.94], [3.86, -12.38, 49.91], [1.23, -3.29, 49.91], [1.23, -13.9, 49.91], [-2.27, -4.8, 49.93], [-2.27, -4.81, 47.56], [1.0, -14.29, 47.58], [1.0, -2.89, 47.59], [4.32, -12.38, 47.58], [2.11, -4.81, 46.76], [-1.18, -2.93, 46.76], [-1.18, -6.68, 46.76], [-4.43, -4.81, 46.76], [-4.45, -4.81, 44.39], [-1.17, -6.71, 44.39], [-1.17, -2.92, 44.39], [2.11, -4.81, 44.39], [-0.08, -4.81, 43.57], [-3.36, -2.92, 43.57], [-3.36, -6.71, 43.57], [-0.08, -1.03, 43.57], [-0.08, -1.03, 41.21], [-3.36, -6.71, 41.21], [-3.36, -2.92, 41.21], [-0.08, -4.81, 41.21], [-2.26, -4.81, 40.38], [1.02, -14.28, 40.38], [1.02, -2.92, 40.38], [4.3, -12.39, 40.38], [4.3, -12.39, 38.02], [1.02, -2.92, 38.02], [1.02, -14.28, 38.02], [-2.26, -4.81, 38.02], [-4.45, -4.81, 37.2], [-1.17, -6.71, 37.2], [-1.17, -2.92, 37.2], [2.11, -4.81, 37.2], [2.08, -4.86, 34.85], [-1.13, -2.89, 34.8], [-1.18, -6.75, 34.8], [-4.52, -4.8, 34.83], [-0.12, -0.96, 33.86], [-3.42, -6.72, 34.11], [-3.31, -3.0, 33.96], [-0.1, -4.83, 33.99], [-0.14, -4.89, 31.62], [-3.23, -3.14, 31.58], [-3.53, -6.73, 31.8], [-0.22, -0.83, 31.42], [-2.2, -8.17, 30.53], [0.84, -2.86, 30.99], [1.18, -14.04, 30.76], [-2.28, -5.17, 30.62], [-2.18, -6.56, 28.68], [-0.13, -12.38, 50.94], [3.22, -6.74, 50.94], [3.22, -10.44, 50.94], [-2.7, -8.59, 49.91], [1.23, -10.86, 49.91], [1.23, -6.32, 49.91], [4.29, -8.59, 49.93], [4.29, -8.59, 47.56], [1.0, -6.72, 47.58], [1.0, -10.47, 47.59], [-2.24, -8.59, 47.58], [2.11, -12.38, 46.76], [-1.18, -10.5, 46.76], [5.38, -10.47, 46.76], [2.12, -8.59, 46.76], [2.11, -8.6, 44.39], [5.39, -10.49, 44.39], [-1.17, -10.49, 44.39], [2.11, -12.39, 44.39], [-0.08, -12.39, 43.57], [3.2, -6.71, 43.57], [3.2, -10.49, 43.57], [-0.08, -8.6, 43.57], [-0.08, -8.6, 41.21], [3.2, -10.49, 41.21], [3.2, -6.71, 41.21], [-0.08, -12.39, 41.21], [4.3, -8.6, 40.38], [1.02, -6.71, 40.38], [1.02, -10.49, 40.38], [-2.26, -8.6, 40.38], [-2.26, -8.6, 38.02], [1.02, -10.49, 38.02], [1.02, -6.71, 38.02], [4.3, -8.6, 38.02], [2.11, -8.6, 37.2], [5.39, -10.49, 37.2], [-1.17, -10.49, 37.2], [2.11, -12.39, 37.2], [2.15, -12.46, 34.85], [-1.13, -10.43, 34.84], [5.38, -10.5, 34.87], [2.1, -8.52, 34.81], [-0.05, -8.6, 33.83], [3.16, -10.48, 34.16], [3.28, -6.66, 33.94], [-0.07, -12.38, 34.15], [-0.07, -12.4, 31.83], [3.42, -6.52, 31.54], [3.16, -10.48, 31.85], [0.0, -8.66, 31.35], [3.96, -12.4, 30.75], [1.15, -10.77, 30.74], [1.19, -6.69, 30.93], [4.31, -8.63, 31.1], [2.05, -12.42, 29.08]], "largest_force_eV_per_A": 0.012}, "notes_on_the_results": {"warnings": ["Ca₂AsI's bare levels, and so the dipole, are those of its partly filled plane, and may be far from a real surface's. So may the line-up, where the crystals hardly bond.", "Alone, the slab of AlP has states deep in its gap, as a face that isn't fully reconstructed does. Its bare levels, the dipole and the work may therefore be far from a real surface's, and so may the line-up where the crystals hardly bond.", "The joined cell has rearranged, moving an atom of P in AlP by 2.3 Å, and another search could end elsewhere.", "Alone, the slab of AlP has rearranged, moving an atom of P by 2.3 Å, much as in the joined cell. Its bare levels are that slab's, and the work is measured against it."]}, "run_times": ["structure search with the learned potential PET-MAD and D3 (184 atoms): 395 s on 16 vCPUs (Intel Xeon).", "r²SCAN+rVV10 potentials and edges of a bulk crystal in our DFT code, 2 runs (2 to 4 atoms): 8 to 12 s each on 16 vCPUs (AMD EPYC).", "HSE06 band edges of a bulk crystal in our DFT code, 2 runs (2 to 4 atoms): 4 to 9 s each on 16 vCPUs (AMD EPYC).", "r²SCAN+rVV10 relaxation of a slab in our DFT code, 5 runs (72 to 184 atoms): 44 to 439 s each on 16 vCPUs (AMD EPYC, Intel Xeon).", "r²SCAN+rVV10 single point of a slab in our DFT code, 5 runs (72 to 184 atoms): 52 to 336 s each on 16 vCPUs (Intel Xeon)."]}